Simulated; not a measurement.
{"material": "P6₃/mmc TiSe(10-10) on I4/mmm Sr₄As₂O(001)", "family": "metals on semiconductors and insulators", "design": {"substrate": "Sr4As2O", "film": "TiSe", "fit": 1}, "method": "One abrupt interface between two stoichiometric slabs in vacuum, at 0 K, with the film strained to the substrate. Each crystal was relaxed beforehand in r²SCAN+rVV10 in VASP. The learned potential PET-MAD ranked its faces and endings, and with D3 chose the arrangement, and but for a ferromagnet set the film's thinning and inner displacements and each slab's far face, which DFT holds as they are. r²SCAN+rVV10 in our DFT code (PAW, 480 eV, dipole correction) relaxed up to 6 Å on each side of the interface, and the same atoms of each slab alone, for up to three pairs of endings. The values are those of the pair with the highest work of separation less what its two cuts cost in the potential. Band edges are those of the unstrained bulk crystals in HSE06, plus any spin–orbit shift from r²SCAN in VASP, lined up by the atoms' potentials in each slab's middle, and followed to the interface along any field there.", "check_against_measurements": {"summary": "The barriers were compared with published measurements on 249 pairs, whatever face was measured and with a pair's two barriers related by its measured gap, and were 0.45 eV off for electrons and 0.53 for holes (root mean square), with the largest misses on wide gaps. Their differences between two substrates under one metal beat predicting none, though for electrons only narrowly without the gaps of over 5 eV, but those between two metals on one substrate didn't: they were 0.44 eV off against 0.38, though 70% of those measured at 0.2 eV or more had the right sign. The works were compared with those of 62 pairs, mostly from liquid drops on ceramics or glass and then raised by 28% (the median by which the solid metals' calculated surface energies exceed their liquids' measured surface tensions), and were 0.76 J/m² too high on average, most of all on nitrides, SiC and diamond, and their differences were worse than predicting none (1.04 against 0.54 J/m²). The dipole is unchecked. Where two metals' barriers were calculated to differ by 0.65 eV or more, the measured difference was typically a third of that, so a ranking of metals is the calculation's, and may not hold in real contacts. The 25 electron barriers that were calculated at 0.6 eV or less, with 1.5 eV or more for holes, were 0.5 eV too low on average. About a fifth of the library was added after this comparison: most of its magnets, ordered alloys and semimetals, every crystal of over 24 atoms, and those with Pr, Nd or a noble gas. Eleven electron barriers with those metals, seven of them Cr's, were then 0.77 eV off, or 0.43 without Cr on BN, which was 2.2 eV too low. Three more were stopped unfinished.", "properties": {"electron barrier": {"bar": "missed, with an error in a change of substrate of 0.63 eV, against a bar of 0.40 and 1.31 for predicting no change", "least_change_taken_as_resolved": "0.65 eV"}, "hole barrier": {"bar": "missed, with an error in a change of substrate of 0.80 eV, against a bar of 0.40 and 1.71 for predicting no change", "least_change_taken_as_resolved": "0.8 eV"}}, "failed": {"a barrier's change between two metals on one substrate": "an error of 0.44 eV, against a bar of 0.40 and 0.38 for predicting no change", "work of separation": "an error in a change of 1.04 J/m², against a bar of 0.45 and 0.54 for predicting no change"}}, "known_limit": "Against measurements of liquid metals on crystals with a gap, this method's works of separation did worse than predicting no change. They are those of ideal, clean faces, and can be many times the measured ones, above all on diamond, SiC and nitrides. Our DFT code often warns that a k-mesh, which is shifted off Γ, lacks the crystal's symmetry. For 107 bulk crystals with that warning, the HSE06 gaps were within 0.1 eV of VASP's. Its effect on the slabs is untested.", "warnings": ["Nothing tests whether the two crystals would react, or whether this interface could be grown. Other faces, endings or oxygen contents can give very different values."], "substrate": {"formula": "Sr4As2O", "space_group": "I4/mmm", "lattice_lengths_A": [4.839, 4.839, 16.302], "face": "(001)", "cells_in_the_ending": 1, "outer_planes_before_relaxing": "Sr, As at 0.6 Å, Sr₂O at 2.8 Å", "hse06_gap_eV": 1.75, "spin_orbit_coupling_included": true, "bare_ionisation_energy_eV": 3.78, "bare_electron_affinity_eV": 2.03}, "film": {"formula": "TiSe", "space_group": "P6_3/mmc", "lattice_lengths_A": [3.415, 3.415, 6.753], "face": "(10-10)", "cells_in_the_ending": 1, "outer_planes_before_relaxing": "Se, Ti₂ at 1.0 Å, Se at 2.0 Å, Se at 3.0 Å", "bare_work_function_eV": 3.97}, "fit": "2 cells of TiSe(10-10) on 2 of Sr₄As₂O(001), with [1-210] along [1-10], in 46.8 Å² and 74 atoms; the film is strained by +1.3% and +0.2% in the plane and −0.6% along its normal", "values": {"electron_barrier_eV": 0.4, "hole_barrier_eV": 1.35, "work_of_separation_J_per_m2": 0.58, "shortest_distance_across_A": 2.7, "interface_dipole_eV": 1.55}, "standard_errors": {}, "definitions": {"electron_barrier_eV": "The substrate's conduction edge less the Fermi level.", "hole_barrier_eV": "The Fermi level less the substrate's valence edge.", "work_of_separation_J_per_m2": "The energy to part the interface into two relaxed slabs, with the film still strained.", "shortest_distance_across_A": "The shortest distance between an atom of the substrate and one of the film.", "interface_dipole_eV": "How far joining raises the film's levels against the substrate's, from where a common vacuum level puts them."}, "search": ["the learned potential PET-MAD, with D3's dispersion, relaxed 32 placings, and has a work of separation of 0.70 J/m² for this one", "Sr₄As₂O ends, before relaxing and in one cell of its face, in Sr, As at 0.6 Å, Sr₂O at 2.8 Å", "TiSe ends, before relaxing and in one cell of its face, in Se, Ti₂ at 1.0 Å, Se at 2.0 Å, Se at 3.0 Å"], "other_endings": [], "bonding": "shortest distance across 2.70 Å (Ti–As, the film's atom first); contacts within 1.17 times their covalent radii and 0.7 Å of both atoms' shortest: Ti–As 2.1 per nm² at 2.70 Å, Se–Sr 8.5 per nm² at 3.07–3.36 Å, Ti–Sr 4.3 per nm² at 3.36–3.38 Å", "structure": {"cell_A": [[4.839, 4.839, 0.0], [-4.839, 4.839, 0.0], [0.0, 0.0, 48.0]], "symbols": "Sr As Sr Sr O As Sr Sr As Sr Sr O As Sr Sr As Sr Sr O As Sr Sr As Sr Sr O As Sr Sr As Sr Sr O As Sr Sr As Sr Sr O As Sr Se Ti Ti Se Se Ti Ti Se Se Ti Ti Se Se Ti Ti Se Se Ti Ti Se Se Ti Ti Se Se Ti Ti Se Se Ti Ti Se", "substrate_atoms": 42, "positions_from_the_learned_potential_A": [[0.0, 0.01, 6.81], [-2.42, 7.25, 7.35], [-2.42, 4.84, 9.54], [-0.0, 2.42, 9.54], [-0.0, 9.68, 9.42], [2.42, 2.42, 11.8], [4.84, 4.84, 12.41], [2.42, 2.42, 14.91], [0.0, 0.0, 15.52], [0.0, 2.42, 17.74], [-2.42, 4.84, 17.74], [2.42, 2.42, 17.74], [0.0, 0.0, 19.95], [2.42, 2.42, 20.56], [0.0, 0.0, 23.06], [2.42, 2.42, 23.67], [-2.42, 4.86, 25.82], [-0.02, 2.42, 25.9], [4.83, 4.85, 25.88], [-2.28, 7.12, 28.11], [-4.75, 4.76, 28.53], [0.0, 4.85, 6.81], [2.42, 7.25, 7.35], [2.42, 4.84, 9.54], [-0.0, 7.26, 9.54], [-0.0, 4.84, 9.42], [2.42, 7.26, 11.8], [-0.0, 4.84, 12.41], [-2.42, 2.42, 14.91], [-0.0, 4.84, 15.52], [-0.0, 7.26, 17.74], [2.42, 4.84, 17.74], [2.42, 7.26, 17.74], [-0.0, 4.84, 19.95], [2.42, 7.26, 20.56], [0.0, 4.84, 23.06], [2.42, 7.26, 23.67], [2.42, 4.82, 25.92], [0.02, 7.26, 25.83], [0.01, 4.82, 25.87], [-2.55, 2.56, 28.1], [-0.09, 4.9, 28.53], [-3.62, 3.64, 41.19], [-1.06, 8.34, 39.92], [1.08, 6.2, 39.92], [1.22, 3.64, 39.37], [0.0, 7.26, 38.03], [2.4, 2.45, 37.25], [0.03, 4.82, 37.25], [2.43, 4.85, 36.25], [-3.49, 3.51, 35.21], [-0.99, 8.68, 34.23], [1.0, 5.85, 34.23], [1.45, 3.4, 33.35], [0.0, 7.26, 32.13], [-0.11, 0.11, 31.78], [-2.41, 2.42, 31.08], [2.42, 4.84, 30.44], [-1.2, 6.06, 41.19], [-3.48, 5.92, 39.92], [-1.34, 3.78, 39.92], [-1.2, 1.22, 39.37], [-2.42, 4.84, 38.03], [-0.02, 0.03, 37.25], [-2.39, 2.4, 37.25], [0.01, 2.43, 36.25], [-1.33, 6.18, 35.21], [-3.83, 5.84, 34.23], [-1.0, 3.85, 34.23], [-1.44, 1.45, 33.36], [-2.42, 4.85, 32.12], [2.42, 2.43, 31.07], [0.11, 4.74, 31.78], [0.0, 2.42, 30.44]], "relaxed_positions_A": [[0.0, 0.01, 6.81], [-2.42, 7.25, 7.35], [-2.42, 4.84, 9.54], [-0.0, 2.42, 9.54], [-0.0, 9.68, 9.42], [2.42, 2.42, 11.8], [4.84, 4.84, 12.41], [2.42, 2.42, 14.91], [0.0, 0.0, 15.52], [0.0, 2.42, 17.74], [-2.42, 4.84, 17.74], [2.42, 2.42, 17.74], [0.0, 0.0, 19.95], [2.42, 2.42, 20.56], [0.0, 0.0, 23.06], [2.42, 2.42, 23.67], [-2.4, 4.86, 25.83], [-0.03, 2.41, 25.84], [4.84, 4.85, 25.81], [-2.2, 7.14, 28.15], [-4.8, 4.78, 28.58], [0.0, 4.85, 6.81], [2.42, 7.25, 7.35], [2.42, 4.84, 9.54], [-0.0, 7.26, 9.54], [-0.0, 4.84, 9.42], [2.42, 7.26, 11.8], [0.0, 4.84, 12.41], [-2.42, 2.42, 14.91], [0.0, 4.84, 15.52], [0.0, 7.26, 17.74], [2.42, 4.84, 17.74], [2.42, 7.26, 17.74], [0.0, 4.84, 19.95], [2.42, 7.26, 20.56], [0.0, 4.84, 23.06], [2.42, 7.26, 23.67], [2.43, 4.83, 25.87], [0.05, 7.25, 25.84], [0.03, 4.82, 25.78], [-2.47, 2.54, 28.02], [-0.03, 4.75, 28.58], [-3.78, 3.63, 41.51], [-1.22, 8.33, 40.24], [0.93, 6.18, 40.24], [1.06, 3.63, 39.69], [-0.15, 7.25, 38.35], [2.24, 2.44, 37.57], [-0.12, 4.8, 37.57], [2.27, 4.83, 36.58], [-3.66, 3.5, 35.49], [-1.13, 8.61, 34.42], [0.87, 5.84, 34.48], [1.25, 3.43, 33.62], [-0.02, 7.21, 32.36], [-0.33, -0.01, 31.94], [-2.24, 2.62, 31.45], [2.23, 4.97, 30.64], [-1.36, 6.05, 41.51], [-3.64, 5.91, 40.24], [-1.49, 3.76, 40.24], [-1.36, 1.21, 39.69], [-2.57, 4.83, 38.35], [-0.18, 0.02, 37.57], [-2.54, 2.38, 37.57], [-0.15, 2.41, 36.58], [-1.44, 6.12, 35.51], [-3.98, 5.85, 34.58], [-1.21, 3.82, 34.33], [-1.52, 1.36, 33.63], [-2.62, 5.03, 32.37], [2.65, 2.5, 30.84], [-0.12, 4.63, 31.94], [0.09, 2.28, 30.63]], "largest_force_eV_per_A": 0.068}, "run_times": ["structure search with the learned potential PET-MAD and D3 (74 atoms): 116 s on 16 vCPUs (AMD EPYC).", "r²SCAN+rVV10 potentials and edges of a bulk crystal in our DFT code (7 atoms): 9 s on 16 vCPUs (Intel Xeon).", "HSE06 band edges of a bulk crystal in our DFT code (7 atoms): 8 s on 16 vCPUs (AMD EPYC).", "r²SCAN+rVV10 relaxation of a slab in our DFT code, 3 runs (32 to 74 atoms): 25 to 211 s each on 16 vCPUs (AMD EPYC, Intel Xeon).", "r²SCAN+rVV10 single point of a slab in our DFT code, 3 runs (32 to 74 atoms): 74 to 200 s each on 16 vCPUs (AMD EPYC, Intel Xeon)."]}